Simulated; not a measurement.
{"property": "how strain changes a point defect's energies", "host": "diamond", "formula": "C", "defect": "an interstitial B", "symbol": "B_i", "method": "Plane-wave PAW DFT, in a supercell of 256 sites with one k-point away from Γ, Gaussian smearing of 0.01 eV and no symmetry, at 0 K and without vibrations, dispersion or spin–orbit coupling. Each charge starts from its own lowest site, structure and spin, which a search of many sites, rebonded shapes and random moves had found in r²SCAN and HSE06, without strain. HSE06 relaxed the atoms to 0.005 eV/Å without strain, and to 0.01 at each strain of the series. DD-r²SCAN and r²SCAN each moved the atoms again, without strain. Each method has its own lattice and elastic constants, and its cutoff's middle is 390 eV in HSE06, 450 eV in DD-r²SCAN and 450 eV in r²SCAN. DD-r²SCAN is a dielectric-dependent global hybrid on r²SCAN, whose 17.3% of exact exchange is the inverse of r²SCAN's optical permittivity. G₀W₀ gives only the slope of the host's gap, on r²SCAN's orbitals and lattice and among 6×6×6 k-points. Each relaxed cell was searched for lower electronic states, with an open shell's net spin held. A strained one starts from the unstrained structure and magnetic order, so another form may come lower under strain. Dipoles come from the stress less the perfect supercell's, averaged over the defect's own symmetry. Charged formation energies have Kumagai and Oba's correction, with r²SCAN's static permittivity and its slope in the strain. Their dipoles take the band edge's own slope, in place of the program's estimated offset.", "known_error": "Against measurements, and as a share of their mean size, HSE06 missed the volumes of 12 dopants in Si, Ge, GaAs and diamond by 20% on average, the pressure shifts of 16 levels in Si, Ge, GaAs and InP by 19%, and the traceless dipoles of 6 defects in Si and diamond by 26%, with every clear sign right. Most of those levels' shifts are largely the band's own. No other host was checked, and so no oxide or nitride.", "definitions": "Strain and stress are positive in tension. The conventional cell's a lies along x and its b in the plane of x and y, and tensors are listed as xx, yy, zz, yz, xz and xy. The elastic dipole is minus the formation energy's slope in the strain, with the atoms' chemical potentials fixed. The relaxation volume is that energy's slope in the pressure, where 1 Å³ is 6.24 meV/GPa. It's the crystal's change of volume at a fixed number of sites. An atom's listed neighbours are only its nearest, and may leave out bonds that are over about a tenth longer. A charged defect's values depend on where its electrons go, and have the Fermi level tied to the valence band's top unless they name the conduction band. Where a strain splits either edge, dipoles and slopes take its mean, while the series takes the highest valence state and the lowest conduction one. Under biaxial strain the crystal is a film on the named plane with a free face, and under uniaxial stress a bar along the named direction with free sides, both by linear elasticity. Slopes are for the printed orientation under each equivalent plane or direction. The series takes at each sign the one that lowers the energy most, as if the defect could turn. Each charge is oriented and turned by itself, so the difference of two charges' printed slopes needn't be a level's.", "notes": ["At the charge 0: The search had doubts of its own about this state, such as a rearranged host or a poor fit to a point charge.", "By the search it can also take the charge -2 and -1, at which it wasn't strained."], "host_crystal": {"space_group": "Fd-3m", "a_b_c_Å": {"HSE06": [3.545, 3.545, 3.545], "DD-r²SCAN": [3.546, 3.546, 3.546], "r²SCAN": [3.56, 3.56, 3.56]}, "volume_per_atom_Å3": {"HSE06": 5.57, "DD-r²SCAN": 5.57, "r²SCAN": 5.64}, "bulk_modulus_GPa": {"HSE06": 471, "DD-r²SCAN": 471, "r²SCAN": 451}, "elastic_constants_in_HSE06_GPa": {"C11": 1138, "C12": 137, "C44": 609}, "band_gap_eV": {"HSE06": 5.33, "DD-r²SCAN": 5.62, "r²SCAN": 4.36}, "gap_under_pressure_meV_per_GPa": {"HSE06": 5.3, "DD-r²SCAN": 5.4, "r²SCAN": 5.1, "G₀W₀": 6.2}, "dipole_to_add_per_unit_charge_for_the_conduction_band_in_HSE06_eV": [2.5, 2.5, 2.5, 0.0, 0.0, 0.0]}, "states": [{"charge": 1, "net_spin_μB": 0, "structure_in_HSE06": {"point_group_within_0.04_Å": "mm2", "in_words": "One B has 3 C at 1.32 to 1.46 Å, and lies 0.69 Å from a site of C, which in the perfect crystal has 4 neighbours at a mean 1.53 Å. One C has 1 B at 1.32 Å and 2 C at 1.40 Å, and lies 0.64 Å from a site of C, which in the perfect crystal has 4 neighbours at a mean 1.53 Å.", "nearest_atoms_Å": ["C 0.00 -0.66 0.00", "B 0.00 0.66 0.00", "C 0.94 -1.10 -0.94", "C -0.94 -1.10 0.94", "C -0.99 1.04 -0.99", "C 0.99 1.04 0.99"]}, "Bader_charges_and_volumes_in_HSE06": "B +2.04 e and 1.7 Å³; C -0.77 e and 6.5 Å³", "elastic_dipole_eV": {"HSE06": [22.4, 50.6, 22.4, 0.0, 5.2, 0.0], "DD-r²SCAN": [22.4, 51.9, 22.4, 0.0, 5.2, 0.0], "r²SCAN": [21.9, 50.9, 21.9, 0.0, 5.0, 0.0]}, "relaxation_volume_Å3": {"HSE06": 10.8, "DD-r²SCAN": 11.0, "r²SCAN": 11.2}, "relaxation_volume_with_the_Fermi_level_at_the_conduction_band_Å3": {"HSE06": 11.7, "DD-r²SCAN": 11.8, "r²SCAN": 12.0}, "slopes_of_the_formation_energy": {"meV_per_%_of_biaxial_strain": {"(0 0 1), (1 0 0)": {"HSE06": -676, "DD-r²SCAN": -693, "r²SCAN": -680}, "(0 1 0)": {"HSE06": -326, "DD-r²SCAN": -332, "r²SCAN": -328}}, "meV_per_%_of_strain_under_uniaxial_stress": {"[1 1 0], [1 -1 0], [0 1 1], [0 1 -1]": {"HSE06": -334, "DD-r²SCAN": -343, "r²SCAN": -336}, "[1 0 -1]": {"HSE06": -109, "DD-r²SCAN": -112, "r²SCAN": -111}, "[1 0 1]": {"HSE06": -213, "DD-r²SCAN": -217, "r²SCAN": -213}}}}, {"charge": 0, "net_spin_μB": 1, "structure_in_HSE06": {"point_group_within_0.04_Å": "1", "in_words": "One B has 4 C at 1.53 to 1.60 Å, and lies on a site of C, which in the perfect crystal has 4 neighbours at a mean 1.53 Å. One C has 1 C at 1.25 Å and 2 C at 1.43 to 1.44 Å, and lies 0.55 Å from a site of C, which in the perfect crystal has 4 neighbours at a mean 1.53 Å. One C lies between the sites, with 2 C at 1.25 to 1.35 Å and 1 B at 1.53 Å. The host's other largest moves are C by 0.33 Å. The largest moments, in μB, are 0.46 on C.", "nearest_atoms_Å": ["C -0.20 0.16 -0.90", "C -0.40 0.47 0.29", "B 0.61 -0.64 0.60", "C -1.36 1.30 0.77", "C -1.22 -0.69 -1.44", "C 0.67 1.16 -1.45", "C -0.37 -1.52 1.45", "C 1.50 0.33 1.46", "C 1.46 -1.50 -0.44"]}, "Bader_charges_and_volumes_in_HSE06": "B +1.89 e and 2.0 Å³; C -0.15 e and 5.4 Å³; C -0.45 e and 6.1 Å³", "elastic_dipole_eV": {"HSE06": [24.9, 21.6, 52.7, 14.7, -14.2, -1.9], "DD-r²SCAN": [23.3, 23.3, 54.3, 14.5, -14.5, -2.1], "r²SCAN": [22.6, 22.6, 53.2, 13.8, -13.8, -1.9]}, "relaxation_volume_Å3": {"HSE06": 11.3, "DD-r²SCAN": 11.4, "r²SCAN": 11.7}, "slopes_of_the_formation_energy": {"meV_per_%_of_biaxial_strain": {"(0 0 1)": {"HSE06": -338, "DD-r²SCAN": -346, "r²SCAN": -338}, "(0 1 0)": {"HSE06": -724, "DD-r²SCAN": -724, "r²SCAN": -710}, "(1 0 0)": {"HSE06": -684, "DD-r²SCAN": -724, "r²SCAN": -710}}, "meV_per_%_of_strain_under_uniaxial_stress": {"[1 1 0]": {"HSE06": -148, "DD-r²SCAN": -150, "r²SCAN": -147}, "[1 -1 0]": {"HSE06": -187, "DD-r²SCAN": -192, "r²SCAN": -186}, "[1 0 -1]": {"HSE06": -502, "DD-r²SCAN": -505, "r²SCAN": -490}, "[0 1 1]": {"HSE06": -487, "DD-r²SCAN": -505, "r²SCAN": -490}, "[1 0 1]": {"HSE06": -215, "DD-r²SCAN": -212, "r²SCAN": -211}, "[0 1 -1]": {"HSE06": -190, "DD-r²SCAN": -212, "r²SCAN": -211}}}}], "levels": [{"transition": "(+1/0)", "above_the_valence_band_eV": {"HSE06": 1.22, "DD-r²SCAN": 1.22, "r²SCAN": 0.63}, "growth_of_its_distance_from_the_valence_band_meV_per_GPa": {"HSE06": 3, "DD-r²SCAN": 3, "r²SCAN": 3}, "growth_of_its_distance_from_the_conduction_band_meV_per_GPa": {"HSE06": 3, "DD-r²SCAN": 2, "r²SCAN": 2}}], "agreement_of_the_methods": "Each of the defect's volumes and slopes has 3 methods. Of the 17 that aren't close to zero, they agree on every sign, and their range is a median 3% of the largest size.", "series_in_HSE06": {"hydrostatic_pressure": {"volume_change_%": [-1.5, 0.0, 1.5], "pressure_GPa": [7.27, 0.0, -6.85], "band_gap_eV": [5.365, 5.327, 5.29], "charge_+1": {"change_in_formation_energy_meV": [482, 0, -471], "the_same_at_the_conduction_band_meV": [520, 0, -508], "mean_distance_from_B_to_its_3_nearest_C_Å": [1.406, 1.411, 1.417]}, "charge_0": {"change_in_formation_energy_meV": [501, 0, -491], "mean_distance_from_B_to_its_4_nearest_C_Å": [1.558, 1.565, 1.573]}, "(+1/0)_above_the_valence_band_eV": [1.243, 1.224, 1.203]}, "biaxial_strain_on_(0 0 1)_unless_another_is_named": {"strain_%": [-2.0, -1.0, 0.0, 1.0, 2.0], "stress_GPa": [-26.75, -12.89, 0.0, 11.97, 23.08], "volume_change_per_unit_strain": 1.76, "band_gap_eV": [5.068, 5.2, 5.327, 4.951, 4.59], "rise_of_the_valence_top_beyond_its_mean_slope_meV": [146, 69, 0, 130, 254], "what_spin–orbit_coupling_would_add_to_that_rise_meV": [0, 0, 0, -5, -5], "charge_+1": {"plane": ["(0 1 0)", "(0 1 0)", null, "(0 0 1)", "(0 0 1)"], "change_in_formation_energy_meV": [810, 398, 0, -543, -1086], "the_same_at_the_conduction_band_meV": [551, 271, 0, -919, -1823], "mean_distance_from_B_to_its_3_nearest_C_Å": [1.397, 1.404, 1.411, 1.417, 1.423]}, "charge_0": {"plane": ["(0 0 1)", "(0 0 1)", null, "(0 1 0)", "(0 1 0)"], "change_in_formation_energy_meV": [686, 340, 0, -728, -1466], "mean_distance_from_B_to_its_4_nearest_C_Å": [1.543, 1.554, 1.565, 1.572, 1.576]}, "(+1/0)_above_the_valence_band_eV": [1.1, 1.166, 1.224, 1.039, 0.844]}, "uniaxial_stress_along_[1 1 0]_unless_another_is_named": {"strain_%": [-1.0, 0.0, 1.0], "stress_GPa": [-12.67, 0.0, 11.93], "volume_change_per_unit_strain": 0.87, "band_gap_eV": [5.246, 5.327, 5.129], "rise_of_the_valence_top_beyond_its_mean_slope_meV": [52, 0, 63], "what_spin–orbit_coupling_would_add_to_that_rise_meV": [-4, 0, -4], "charge_+1": {"direction": ["[1 0 -1]", null, "[1 1 0]"], "change_in_formation_energy_meV": [162, 0, -292], "the_same_at_the_conduction_band_meV": [81, 0, -490], "mean_distance_from_B_to_its_3_nearest_C_Å": [1.411, 1.411, 1.414]}, "charge_0": {"direction": ["[1 1 0]", null, "[1 0 -1]"], "change_in_formation_energy_meV": [148, 0, -499], "mean_distance_from_B_to_its_4_nearest_C_Å": [1.56, 1.565, 1.573]}, "(+1/0)_above_the_valence_band_eV": [1.21, 1.224, 1.017]}}, "run_times": ["HSE06 relaxation and search for lower states of the perfect supercell, in the DFT code (256 atoms): 571 s on 8 vCPUs (AMD EPYC).", "HSE06 relaxation and search for lower states, in the DFT code, 2 runs (257 atoms): 21 to 30 s each on one H200.", "HSE06 relaxations and searches for lower states under strain of the perfect supercell, in the DFT code, 2 runs (256 atoms): 40 to 52 s each on one H200.", "HSE06 relaxations and searches for lower states under strain of the perfect supercell, in the DFT code, 3 runs (256 atoms): 32 to 60 s each on one H100.", "HSE06 relaxations and searches for lower states under strain, in the DFT code, 2 runs (257 atoms): 120 to 138 s each on one H200.", "DD-r²SCAN relaxation and search for lower states of the perfect supercell, in the DFT code (256 atoms): 37 s on one H200.", "DD-r²SCAN relaxation and search for lower states, in the DFT code, 2 runs (257 atoms): 30 to 38 s each on one H200.", "r²SCAN relaxation and search for lower states of the perfect supercell, in the DFT code (256 atoms): 114 s on 8 vCPUs (AMD EPYC).", "r²SCAN relaxation and search for lower states, in the DFT code, 2 runs (257 atoms): 110 to 540 s each on 8 vCPUs (AMD EPYC, Intel Xeon)."]}